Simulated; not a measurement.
{"material": "amorphous Si₇₄Y₂₆ oxide", "family": "silicate, aluminate and oxynitride glasses", "design": {"Al": 0, "Mg": 0, "Sr": 0, "La": 0, "Y": 26, "Sc": 0, "Ta": 0, "Ti": 0, "nitrogen": 0}, "nominal_atomic_percent": {"Si": 25.78, "Y": 9.06, "O": 65.16}, "method": "One small cell of this glass, which a learned potential quenched from the melt. r²SCAN in the DFT code relaxed the atoms without spin, in a cell whose volume the potential had set, and HSE06 was run on the result. A gap lies between a cell's highest filled and lowest empty levels at Γ, so tail and defect states count. The formation energy is from the elements' crystals and O₂ and N₂ molecules, with no correction. The quench is many orders of magnitude faster than any real melt's, and the glass has no hydrogen or pores, so a deposited film may be denser or lighter. This composition may crystallise or unmix when it is really melted.", "check_against_measurements": "None of these values has been checked against measurements.", "atoms_in_the_cell": {"O": 54, "Si": 21, "Y": 8}, "shows_crystalline_order": false, "formation_energy_ev_per_atom": -3.122, "r2scan_gap_ev": 4.539, "hse06_gap_ev": 5.572, "relaxation": {"converged": true, "steps": 6, "energy_change_ev": -0.127, "largest_force_left_ev_per_angstrom": 0.053}, "structure_from_the_learned_potential": {"cubic_cell_side_angstrom": 10.646, "positions_angstrom": {"O": [[0.995, 9.684, 5.305], [5.723, 10.357, 6.262], [4.531, 0.334, 10.193], [9.251, 6.802, 3.261], [1.668, 0.682, 0.638], [10.165, 4.773, 8.061], [9.822, 7.164, 7.076], [6.485, 10.348, 3.38], [7.568, 1.89, 2.318], [7.754, 1.813, 4.825], [5.333, 3.801, 2.041], [1.135, 2.35, 2.63], [9.059, 9.977, 6.013], [9.952, 3.169, 5.911], [10.266, 1.076, 4.463], [10.213, 6.876, 9.677], [6.122, 8.342, 8.379], [7.853, 3.769, 7.15], [2.767, 7.723, 10.179], [0.697, 4.795, 1.926], [4.209, 6.339, 8.364], [7.348, 3.467, 0.313], [2.644, 5.207, 10.272], [4.868, 7.814, 6.223], [7.328, 7.82, 4.867], [2.521, 1.141, 5.782], [4.947, 3.092, 10.121], [6.114, 8.31, 0.886], [1.606, 6.437, 8.082], [3.438, 9.604, 7.675], [3.336, 3.764, 3.868], [0.345, 9.481, 9.812], [4.053, 1.872, 7.93], [5.62, 3.9, 6.044], [1.648, 0.966, 8.469], [6.377, 1.263, 8.7], [9.58, 2.211, 8.397], [6.682, 6.544, 2.761], [3.659, 9.53, 4.982], [9.408, 8.366, 1.056], [7.723, 5.236, 4.902], [8.537, 8.931, 9.245], [1.967, 3.239, 6.964], [6.643, 6.133, 7.194], [0.967, 7.703, 2.355], [9.633, 3.393, 3.448], [9.798, 9.364, 3.447], [9.772, 2.668, 0.927], [5.398, 2.024, 3.964], [8.262, 0.8, 0.049], [3.64, 1.885, 2.012], [4.285, 7.061, 2.27], [5.784, 5.63, 0.362], [2.235, 0.145, 3.27]], "Si": [[10.07, 8.039, 2.527], [9.299, 2.351, 4.647], [10.626, 6.331, 8.171], [9.814, 8.402, 10.115], [6.777, 1.24, 3.538], [4.393, 2.935, 3.012], [4.45, 9.419, 6.488], [6.904, 4.8, 6.266], [10.119, 10.105, 4.845], [2.481, 1.795, 7.393], [5.816, 4.003, 0.51], [10.625, 3.42, 2.132], [2.799, 6.387, 9.209], [4.939, 1.653, 9.343], [7.818, 6.573, 3.954], [2.177, 1.216, 2.045], [5.394, 7.11, 7.64], [8.167, 2.176, 0.855], [9.442, 3.479, 7.481], [2.317, 10.439, 4.828], [5.695, 6.865, 1.441]], "Y": [[10.475, 0.997, 9.856], [5.506, 8.538, 3.817], [2.268, 6.302, 1.46], [8.111, 8.39, 7.005], [6.122, 1.872, 6.604], [1.619, 3.227, 4.917], [6.672, 9.816, 10.054], [2.601, 9.842, 9.667]]}}, "structure_relaxed_by_dft": {"cubic_cell_side_angstrom": 10.646, "positions_angstrom": {"O": [[0.993, 9.672, 5.306], [5.716, 10.391, 6.278], [4.525, 0.32, 10.16], [9.254, 6.787, 3.237], [1.662, 0.694, 0.658], [10.199, 4.747, 8.09], [9.793, 7.112, 7.068], [6.504, 10.323, 3.361], [7.577, 1.874, 2.328], [7.769, 1.783, 4.836], [5.341, 3.805, 2.056], [1.158, 2.364, 2.669], [9.071, 9.952, 6.019], [9.96, 3.137, 5.931], [10.266, 1.043, 4.462], [10.265, 6.9, 9.676], [6.079, 8.356, 8.397], [7.852, 3.811, 7.152], [2.751, 7.703, 10.125], [0.707, 4.8, 1.984], [4.201, 6.319, 8.328], [7.343, 3.436, 0.315], [2.624, 5.188, 10.233], [4.868, 7.851, 6.218], [7.333, 7.833, 4.844], [2.483, 1.183, 5.774], [4.921, 3.075, 10.153], [6.105, 8.286, 0.863], [1.599, 6.425, 8.031], [3.425, 9.624, 7.674], [3.38, 3.733, 3.911], [0.316, 9.506, 9.824], [4.077, 1.882, 7.917], [5.623, 3.914, 6.046], [1.654, 1.006, 8.477], [6.396, 1.307, 8.73], [9.532, 2.191, 8.376], [6.669, 6.578, 2.765], [3.659, 9.565, 4.989], [9.355, 8.363, 1.037], [7.707, 5.259, 4.893], [8.53, 8.902, 9.22], [2.011, 3.282, 6.986], [6.636, 6.181, 7.152], [0.945, 7.741, 2.293], [9.646, 3.38, 3.479], [9.765, 9.333, 3.456], [9.784, 2.681, 0.958], [5.414, 1.991, 3.96], [8.305, 0.793, 0.064], [3.649, 1.885, 2.013], [4.277, 7.03, 2.227], [5.793, 5.608, 0.353], [2.235, 0.144, 3.273]], "Si": [[10.05, 8.041, 2.493], [9.315, 2.321, 4.663], [10.626, 6.321, 8.174], [9.803, 8.405, 10.109], [6.789, 1.212, 3.55], [4.411, 2.909, 3.023], [4.439, 9.446, 6.494], [6.893, 4.825, 6.256], [10.117, 10.075, 4.846], [2.499, 1.821, 7.398], [5.816, 3.983, 0.517], [10.644, 3.422, 2.166], [2.785, 6.358, 9.167], [4.942, 1.652, 9.347], [7.823, 6.583, 3.937], [2.175, 1.226, 2.06], [5.375, 7.126, 7.633], [8.185, 2.171, 0.867], [9.432, 3.483, 7.493], [2.306, 10.454, 4.84], [5.692, 6.845, 1.43]], "Y": [[10.492, 1.028, 9.858], [5.511, 8.521, 3.832], [2.254, 6.317, 1.404], [8.107, 8.359, 7.007], [6.163, 1.892, 6.643], [1.624, 3.332, 4.959], [6.675, 9.786, 10.061], [2.584, 9.828, 9.667]]}}, "run_times": ["a learned potential's quench at 7 K/ps in LAMMPS, 4 melts to a run, 4 runs (399 atoms): 3,291 to 5,253 s each on 4 vCPUs (AMD EPYC).", "a learned potential's quench of 6 small cells in LAMMPS (83 atoms): 158 s on 4 vCPUs (Intel Xeon).", "r²SCAN relaxation, 6 runs (78 to 83 atoms): 23 to 38 s each on 16 vCPUs (AMD EPYC).", "r²SCAN single point, 6 runs (78 to 83 atoms): 5 to 8 s each on 16 vCPUs (AMD EPYC).", "HSE06 single point, 6 runs (78 to 83 atoms): 11 to 18 s each on 16 vCPUs (AMD EPYC)."]}